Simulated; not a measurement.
{"formula": "TaNb14Rh", "space_group": "P4/mmm", "property": "orbital make-up of the electronic states", "method": {"name": "r²SCAN, with Löwdin's projections of the states", "program": "our DFT code", "known_error": "In our tests on 61 crystals, our DFT code and VASP agreed within 0.05 eV on a centre and 1 point on a share nine times in ten, but another choice of orbitals often changes a share by 10 to 60% of itself, and typically moves a centre by 0.1 eV, or by 0.3 for an early metal's d and 0.7 for a metal's p."}, "notes": ["Our DFT code projects the states on free atoms' orbitals, made orthogonal by Löwdin's method, and our own script averages over energy, so counts and shares are approximate.", "A shell's centre is the mean energy of the middle 80% of its filled states, over all its element's atoms, and its marks are the means around their 10% and 90% points. Its count includes its share of the bonds, so a formally empty shell has one too.", "Energies are from the Fermi level, and states are counted down to −12 eV, or −17 for Ta 5d and Nb 4d. A shell may have gaps between its marks, so its centre is a mean and needn't be a level. Weight in a distant band can pull a mark far out, and the centre too.", "Densities of states are of both spins, and are converged to about 5%, except beside narrow peaks and in dips. Those at the Fermi level are averaged over about 0.1 eV, so beside a steep edge they take in its tail.", "The rest of the states lies in shells that aren't named, such as most elements' outer s, or in no orbital, as between the atoms. Most metals' empty p shells aren't projected on, so their neighbours' counts and shares take in part of that weight.", "These states are calculated without spin–orbit coupling, which would split Ta 5d."], "structure": {"cell": {"a": 6.567, "c": 6.558}, "sites": [["Ta", "1a", 0, 0, 0], ["Nb", "1b", 0, 0, 0.5], ["Nb", "1d", 0.5, 0.5, 0.5], ["Nb", "2e", 0, 0.5, 0.5], ["Nb", "2f", 0, 0.5, 0], ["Nb", "8r", 0.2518, 0.2518, 0.2486], ["Rh", "1c", 0.5, 0.5, 0]], "relaxed_in": "r²SCAN", "starting_structure": "a guess, made by putting other elements into another crystal's structure, and relaxing or resizing it with learned potentials"}, "values": {"filled_shells": {"Ta 5d": {"electrons_per_atom": 3.9, "centre_eV": -1.71, "lower_mark_eV": -3.3, "upper_mark_eV": -0.3}, "Nb 4d": {"electrons_per_atom": 4.2, "centre_eV": -1.72, "lower_mark_eV": -3.5, "upper_mark_eV": -0.3}, "Rh 4d": {"electrons_per_atom": 8.1, "centre_eV": -3.04, "lower_mark_eV": -3.9, "upper_mark_eV": -1.3}}, "states_at_the_fermi_level_per_eV_per_atom": 1.05, "mean_states_per_eV_per_atom_in_ranges_from_the_fermi_level": {"−1.5 to 0 eV": 1.41, "−0.3 to 0 eV": 1.43, "0 to 0.3 eV": 0.86, "0 to 1.5 eV": 0.68}, "shares_at_the_fermi_level_percent": {"Nb 4d": 77, "Ta 5d": 6, "Rh 4d": 2, "the rest": 15}, "states_at_the_fermi_level_per_eV_per_atom_of_its_element": {"Ta 5d": 1.02, "Nb 4d": 0.92, "Rh 4d": 0.37}}, "ground_state": {"method": "r²SCAN", "program": "our DFT code", "energy_above_hull_meV_per_atom": 1, "magnetic_order": "none"}, "notes_on_the_results": {"notes": ["Within 1.5 eV of the Fermi level the density of states, per eV and atom and averaged over about 0.1 eV, is highest (1.70) at −0.30 eV. It stays above half of that from −2.12 to +0.18 eV, which reaches beyond those 1.5 eV. Within 1.5 eV of the Fermi level it is lowest (0.50) at +0.70 eV."]}, "run_times": {"this_property": ["Our DFT code, r²SCAN single point with density of states (16 atoms, 6×6×6 k-mesh, 10×10×10 k-mesh for the density of states): 29 s on 16 vCPUs (AMD EPYC)."]}}